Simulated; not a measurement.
{"series": "Wet etching by HF with acetic acid, with 3 further water molecules: Si(SiH₃)–SiH₃, with H or F on the centre", "what_changes": "the number of F groups on the centre", "about": "These values are gathered from the members' own records, and the series may have further members that aren't given here. A pair of members is compared in the methods that have both. The methods disagree on it if two put it in opposite orders, each by more than any stated margin, and it's otherwise too close to tell if one is within that margin. Signs are counted likewise. A percentage is null where the mean size is within the margin. Agreement between methods doesn't show that they're right.", "quantities": [{"quantity": "the free-energy barrier at 25 °C, in kJ/mol, as the largest rise from the separate reactants, their complex or an intermediate", "methods_and_checks": ["Each cluster is a free molecule, whose name gives the bond that breaks after a dash, or as atoms 1 and 2 of its SMILES, and one step's rate isn't a film's etch rate. The functionals' values are def2-TZVPD single points by PySCF 2.15.1, in SMD water unless another continuum is named, on B3LYP-D4's structures, which a learned potential proposed, and with B3LYP-D4's vibrations. Any CCSD(T) is Psi4 1.11's DLPNO, with MP2's correction to the basis limit and ωB97M-V's solvation. The separate reactants are the cluster alone, and the etchant with its waters, each at 1 mol/L but for water, which is pure. Every method's barrier is along the path whose top is the lowest found by ωB97M-V, though it may start from a minimum beside that path, and every method's highest free energy is on that same path, which needn't be the lowest by the other methods. These calculations missed their check against measurements. ωB97M-V's barriers are 13 kJ/mol (17%) off on average for molecules in water, and order 49 of 53 clearly different pairs rightly, but its differences are about as far off as the measured ones are large. Against films' etch rates it's 27 kJ/mol (30%) off for Si, Ge and their compounds, and 44 (54%) too low for metals' oxides. It orders only 24 of 35 clear pairs of films rightly, and wrongly makes nitride faster than silica in dilute HF, and Ge slower than Si in H₂O₂.", "The etchant's parts start together, and the cost of bringing them together from a dilute bath is left out."], "members": [{"member": "SiH₂(SiH₃)–SiH₃", "note": "Associative. Its zero leaves out the coming together of C₂H₄O₂ and HF from a dilute bath, whose free energy is +5 kJ/mol by ωB97M-V at 1 mol/L, from three waters round each.", "ωB97M-V": 102.3, "PBE0-D3(BJ)": 108.6, "r²SCAN-D4": 102.1, "LC-ωPBE-D3(BJ)": 113.3, "ωB97M-V in C-PCM": 113.1}, {"member": "Si(SiH₃)F₂–SiH₃", "note": "Associative. Its zero leaves out the coming together of C₂H₄O₂ and HF from a dilute bath, whose free energy is +5 kJ/mol by ωB97M-V at 1 mol/L, from three waters round each. Its record lists a doubt.", "ωB97M-V": 73.0, "PBE0-D3(BJ)": 79.5, "r²SCAN-D4": 69.9, "LC-ωPBE-D3(BJ)": 90.2, "ωB97M-V in C-PCM": 92.9}], "agreement": {"margin": 4.0, "all methods": {"on_each_member's_sign": {"agree": 2, "disagree": 0}, "on_each_pair's_order": {"agree": 1, "disagree": 0}}, "PBE0-D3(BJ) against ωB97M-V": {"on_each_member's_sign": {"agree": 2, "disagree": 0}, "on_each_pair's_order": {"agree": 1, "disagree": 0}, "mean_difference": 6.4, "mean_absolute_difference_as_percent_of_the_mean_size": 7.3, "mean_absolute_difference_in_changes_between_members_as_percent_of_their_mean_size": 0.7}, "r²SCAN-D4 against ωB97M-V": {"on_each_member's_sign": {"agree": 2, "disagree": 0}, "on_each_pair's_order": {"agree": 1, "disagree": 0}, "mean_difference": -1.65, "mean_absolute_difference_as_percent_of_the_mean_size": 1.9, "mean_absolute_difference_in_changes_between_members_as_percent_of_their_mean_size": 9.9}, "LC-ωPBE-D3(BJ) against ωB97M-V": {"on_each_member's_sign": {"agree": 2, "disagree": 0}, "on_each_pair's_order": {"agree": 1, "disagree": 0}, "mean_difference": 14.1, "mean_absolute_difference_as_percent_of_the_mean_size": 16.1, "mean_absolute_difference_in_changes_between_members_as_percent_of_their_mean_size": 21.2}, "ωB97M-V in C-PCM against ωB97M-V": {"on_each_member's_sign": {"agree": 2, "disagree": 0}, "on_each_pair's_order": {"agree": 1, "disagree": 0}, "mean_difference": 15.4, "mean_absolute_difference_as_percent_of_the_mean_size": 17.5, "mean_absolute_difference_in_changes_between_members_as_percent_of_their_mean_size": 31.1}}}, {"quantity": "the path's highest free energy above the separate reactants at 25 °C, in kJ/mol", "methods_and_checks": ["Each cluster is a free molecule, whose name gives the bond that breaks after a dash, or as atoms 1 and 2 of its SMILES, and one step's rate isn't a film's etch rate. The functionals' values are def2-TZVPD single points by PySCF 2.15.1, in SMD water unless another continuum is named, on B3LYP-D4's structures, which a learned potential proposed, and with B3LYP-D4's vibrations. Any CCSD(T) is Psi4 1.11's DLPNO, with MP2's correction to the basis limit and ωB97M-V's solvation. The separate reactants are the cluster alone, and the etchant with its waters, each at 1 mol/L but for water, which is pure. Every method's barrier is along the path whose top is the lowest found by ωB97M-V, though it may start from a minimum beside that path, and every method's highest free energy is on that same path, which needn't be the lowest by the other methods. These calculations missed their check against measurements. ωB97M-V's barriers are 13 kJ/mol (17%) off on average for molecules in water, and order 49 of 53 clearly different pairs rightly, but its differences are about as far off as the measured ones are large. Against films' etch rates it's 27 kJ/mol (30%) off for Si, Ge and their compounds, and 44 (54%) too low for metals' oxides. It orders only 24 of 35 clear pairs of films rightly, and wrongly makes nitride faster than silica in dilute HF, and Ge slower than Si in H₂O₂.", "The etchant's parts start together, and the cost of bringing them together from a dilute bath is left out."], "members": [{"member": "SiH₂(SiH₃)–SiH₃", "ωB97M-V": 102.3, "PBE0-D3(BJ)": 108.6, "r²SCAN-D4": 102.1, "LC-ωPBE-D3(BJ)": 113.3, "ωB97M-V in C-PCM": 113.1}, {"member": "Si(SiH₃)F₂–SiH₃", "ωB97M-V": 73.0, "PBE0-D3(BJ)": 79.5, "r²SCAN-D4": 69.9, "LC-ωPBE-D3(BJ)": 90.2, "ωB97M-V in C-PCM": 92.9}], "agreement": {"margin": 4.0, "all methods": {"on_each_member's_sign": {"agree": 2, "disagree": 0}, "on_each_pair's_order": {"agree": 1, "disagree": 0}}, "PBE0-D3(BJ) against ωB97M-V": {"on_each_member's_sign": {"agree": 2, "disagree": 0}, "on_each_pair's_order": {"agree": 1, "disagree": 0}, "mean_difference": 6.4, "mean_absolute_difference_as_percent_of_the_mean_size": 7.3, "mean_absolute_difference_in_changes_between_members_as_percent_of_their_mean_size": 0.7}, "r²SCAN-D4 against ωB97M-V": {"on_each_member's_sign": {"agree": 2, "disagree": 0}, "on_each_pair's_order": {"agree": 1, "disagree": 0}, "mean_difference": -1.65, "mean_absolute_difference_as_percent_of_the_mean_size": 1.9, "mean_absolute_difference_in_changes_between_members_as_percent_of_their_mean_size": 9.9}, "LC-ωPBE-D3(BJ) against ωB97M-V": {"on_each_member's_sign": {"agree": 2, "disagree": 0}, "on_each_pair's_order": {"agree": 1, "disagree": 0}, "mean_difference": 14.1, "mean_absolute_difference_as_percent_of_the_mean_size": 16.1, "mean_absolute_difference_in_changes_between_members_as_percent_of_their_mean_size": 21.2}, "ωB97M-V in C-PCM against ωB97M-V": {"on_each_member's_sign": {"agree": 2, "disagree": 0}, "on_each_pair's_order": {"agree": 1, "disagree": 0}, "mean_difference": 15.4, "mean_absolute_difference_as_percent_of_the_mean_size": 17.5, "mean_absolute_difference_in_changes_between_members_as_percent_of_their_mean_size": 31.1}}}]}